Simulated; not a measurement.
{"series": "Adsorption of the fluoromethanes on hydroxylated monoclinic HfO₂(001), with 7.6 bridging OH per nm²", "what_changes": "the number of F", "about": "These values are gathered from the members' own records, and the series may have further members that aren't given here. A pair of members is compared in the methods that have both. The methods disagree on it if two put it in opposite orders, each by more than any stated margin, and it's otherwise too close to tell if one is within that margin. Signs are counted likewise. A percentage is null where the mean size is within the margin. Agreement between methods doesn't show that they're right.", "quantities": [{"quantity": "adsorption energy, in eV", "methods_and_checks": ["Plane-wave PAW DFT, with one adsorbate in a periodic slab's cell. A learned potential proposed the poses, r²SCAN+rVV10 relaxed the best, and the other functionals took its lowest structure, which they relaxed again on metals and left as it was elsewhere, so another form may be lower in them. Each value is for the lowest structure found in which the adsorbate stays whole, counted from the clean slab and the free adsorbate, and is negative for binding. A member that reacted in every start, or in effect in its lowest structure, is missing. Reactions weren't searched for and no barrier was calculated, so a member with no remark on a lower product may be only metastable too. Members can also differ in their cell, as each one's coverage shows, and unlike surfaces in their slab's thickness and in how fully they're ended."], "members": [{"member": "CH4", "note": "0.9 per nm²; no bond to the surface; its class is unchecked against measurements", "r²SCAN+rVV10": -0.24, "rev-vdW-DF2": -0.18, "RPBE-D3": -0.24, "HSE06-D3": -0.26, "ωB97M-V": -0.24}, {"member": "CHF3", "note": "0.9 per nm²; F bonded to the surface's Hf at 2.59 Å; its class is unchecked against measurements", "r²SCAN+rVV10": -0.5, "rev-vdW-DF2": -0.34, "RPBE-D3": -0.25, "HSE06-D3": -0.37, "ωB97M-V": -0.49}, {"member": "CF4", "note": "0.9 per nm²; no bond to the surface; its class is unchecked against measurements", "r²SCAN+rVV10": -0.32, "rev-vdW-DF2": -0.2, "RPBE-D3": -0.16, "HSE06-D3": -0.22, "ωB97M-V": -0.31}], "agreement": {"margin": 0.05, "all methods": {"on_each_member's_sign": {"agree": 3, "disagree": 0}, "on_each_pair's_order": {"agree": 1, "disagree": 1, "too_close_to_tell": 1}}, "rev-vdW-DF2 against r²SCAN+rVV10": {"on_each_member's_sign": {"agree": 3, "disagree": 0}, "on_each_pair's_order": {"agree": 2, "disagree": 0, "too_close_to_tell": 1}, "mean_difference": 0.113, "mean_absolute_difference_as_percent_of_the_mean_size": 32.1, "mean_absolute_difference_in_changes_between_members_as_percent_of_their_mean_size": 38.5}, "RPBE-D3 against r²SCAN+rVV10": {"on_each_member's_sign": {"agree": 3, "disagree": 0}, "on_each_pair's_order": {"agree": 1, "disagree": 1, "too_close_to_tell": 1}, "mean_difference": 0.137, "mean_absolute_difference_as_percent_of_the_mean_size": 38.7, "mean_absolute_difference_in_changes_between_members_as_percent_of_their_mean_size": 96.2}, "HSE06-D3 against r²SCAN+rVV10": {"on_each_member's_sign": {"agree": 3, "disagree": 0}, "on_each_pair's_order": {"agree": 2, "disagree": 0, "too_close_to_tell": 1}, "mean_difference": 0.07, "mean_absolute_difference_as_percent_of_the_mean_size": 23.6, "mean_absolute_difference_in_changes_between_members_as_percent_of_their_mean_size": 57.7}, "ωB97M-V against r²SCAN+rVV10": {"on_each_member's_sign": {"agree": 3, "disagree": 0}, "on_each_pair's_order": {"agree": 3, "disagree": 0}, "mean_difference": 0.00667, "mean_absolute_difference_as_percent_of_the_mean_size": 1.9, "mean_absolute_difference_in_changes_between_members_as_percent_of_their_mean_size": 3.8}}}]}